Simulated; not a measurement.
{"property": "structure and energy of a dislocation's core", "host": "InAs", "host_structure": "zinc-blende", "dislocation": "perfect screw dislocation", "burgers_vector": "1/2⟨110⟩, 4.32 Å long", "line": "⟨110⟩", "form": "shuffle set, in the middle of a six-membered ring (rings as seen along the line)", "series": "The perfect screw dislocation by host and by form, and the dislocations of InAs.", "cell": "A periodic cell of 288 atoms, 8.6 Å long along the line, has two straight dislocations of opposite sign. Each lies 21 Å from the nearest other, and the cell was strained to cancel its mean stress, except along the line. They were begun undissociated, and the cell is too small for widely split partials.", "method": "Plane-wave PAW DFT, at 0 K, with no vibrations or spin–orbit coupling. Every run has a cutoff of 330 eV (the middle of its fade, and below the program's default for many elements), with the DFT code's larger frozen core for As, and Gaussian smearing of 0.01 eV. r²SCAN relaxed the structures, at its own lattice. The values in HSE06 and LAK are single points on those, scaled for LAK to its own volume. Each supercell's energy follows the DFT code's search for lower electronic states, magnetic ones included. Forces are under 0.005 eV/Å on a 1×1×2 k-mesh that is shifted by a quarter step. The final energies and bands are on Γ-centred meshes, of 1×1×6 in r²SCAN and LAK, and 1×1×4 in HSE06.", "search": "Classical potentials, fitted to other crystals of this sort or to this one, relaxed 7580 starts from elasticity, some after heating. DFT relaxed 2 of their low or well-known forms. It also relaxed 3 from further searches in this crystal or its relatives, by DFT or with a potential's help. The learned potential PET-MAD then relaxed 320 random leaps from the lowest, and DFT relaxed 1 of its other forms. Only neutral, stoichiometric cells of this period were tried.", "definition": "Energies are for each Å of one dislocation, as the mean of the two. The excess is over the same atoms in the perfect crystal, and depends on this cell. The core's energy is that less the array's anisotropic elastic energy, such that a lone dipole of width d along x has 2 E_core + 2 K ln(d/b). So it depends on the choice of b as the core's radius. The excess volume is the cell's over the crystal's for the same atoms, at the crystal's length along the line. Forms are compared by the core's energy, with r²SCAN's elastic energies in every method.", "known_errors": "This kind of calculation missed its check against measurements. Only 4 of 11 HSE06 level depths were within a factor of 1.5 (median error 61%), and those of partials in CdTe, ZnSe and GaN, which charge each other in these cells, were 680–850% too deep. r²SCAN matched 9 of 11 imaged forms, no better than guessing, missing AlN's edge and GaN's mixed core. Two spacings in CdTe were 1% and 11% too wide. Energies and bond lengths are unchecked. For the lowest forms of 12 partials and Lomer dislocations, a cell with 1.8 times the atoms changed the core's energy by 0.005 eV/Å (2%) on average, and the array's HSE06 gap by 0.05 eV (5%). Split and metallic cores can change several times as much. In 19 random cases, twice as many leaps from another seed found a lower form twice, by up to 0.015 eV/Å (4%), and once missed the first search's, by 0.07 eV/Å (12%). In 58 tests of r²SCAN, PBEsol and RPBE on small cells, these settings gave forces within 0.5% of those at 600 eV with the default cores.", "doubts": ["Some of these results are doubtful; see the notes after them."], "excess_energy_eV_per_ang": {"r²SCAN": 0.597, "HSE06": 0.626, "LAK": 0.652}, "in_r²SCAN": {"core_energy_eV_per_ang": 0.323, "elastic_energy_eV_per_ang": 0.274, "prefactor_K_eV_per_ang": 0.249, "excess_volume_ang3_per_ang": 0.5, "crystal": {"lattice_ang": {"a": 6.11}, "stiffness_GPa": {"C11": 83, "C12": 45, "C44": 38}}}, "forms": {"energy_over_r²SCAN's_lowest_form_eV_per_ang": {"a bonding from a further search, split or spread over 9 Å": {"r²SCAN": 0.0, "HSE06": 0.0, "LAK": 0.0}, "shuffle set, in the middle of a six-membered ring (rings as seen along the line)": {"r²SCAN": 0.008}, "glide set, reconstructed with a double period": {"LAK": 0.009}}}, "Kohn_Sham_levels": {"about": "In eV above the perfect crystal's valence edge, as the potential at the atoms farthest from the cores places it, and at the mesh's k-points. They include the shifts from the array's strain. Where has_gap is false, bands overlap or are partly filled. bands has up to four filled and four empty ones that reach into the gap (in a magnetic cell each is one spin's), each as its lowest and highest level, its filling, and at its end nearest mid-gap its shares within 2.3 bonds of each core (where an even spread gives 0.11).", "r²SCAN": {"crystal's_gap": 0.08, "highest_filled_level": 0.09, "lowest_empty_level": 0.19, "has_gap": true}, "HSE06": {"crystal's_gap": 0.36, "highest_filled_level": 0.11, "lowest_empty_level": 0.27, "has_gap": true, "bands": [[-0.31, 0.07, 1.0, 0.11, 0.1], [-0.2, 0.1, 1.0, 0.13, 0.13], [-0.2, 0.11, 1.0, 0.13, 0.13], [0.27, 1.73, 0.0, 0.14, 0.14]]}, "LAK": {"crystal's_gap": 0.26, "highest_filled_level": 0.1, "lowest_empty_level": 0.22, "has_gap": true}}, "structure_in_r²SCAN": {"about": "z is along the line, and y normal to {111}. The atoms nearest to a core are given as element, x, y and z in Å from its middle, and Löwdin charge in e (less the cell's mean). Atoms count as bonded within 1.2 times the crystal's bond, and like ones that share no unlike neighbour within 1.22 times their covalent radii's sum and 1.4 bonds (1.5 if both lack a neighbour).", "cell_ang": [[22.81, -21.13, 2.16], [22.2, 21.13, -2.17], [0.0, 0.0, 8.64]], "one of the two cores": {"period_ang": 4.32, "in_8.64_ang_of_line": {"rings_of_3_4_5_or_7_atoms": {}, "atoms_without_their_four_usual_neighbours": {}}, "shortest_and_longest_bonds_ang": {"In–As": [2.59, 2.86]}, "least_and_greatest_bond_angle_deg": [89, 133], "least_and_greatest_Voronoi_volume_percent_over_the_crystal's": [-2.9, 1.1], "atoms": ["In 1.28 -0.88 1.73 0.31", "In 1.28 -0.88 6.05 0.31", "As -1.07 -1.67 4.90 -0.29", "As -1.07 -1.67 0.58 -0.29", "As 1.18 1.60 2.90 -0.29", "As 1.18 1.60 7.22 -0.29", "In -2.47 -0.78 2.57 0.28", "In -2.47 -0.78 6.89 0.28", "In -0.13 2.62 5.23 0.28", "In -0.13 2.62 0.91 0.28", "As -2.57 1.79 1.72 -0.31", "As -2.57 1.79 6.04 -0.31", "As 2.59 -1.80 3.88 -0.26", "As 2.59 -1.80 8.21 -0.26", "In 3.65 2.56 2.62 0.27", "In 3.65 2.56 6.94 0.27", "In -1.10 -4.32 0.88 0.27", "In -1.10 -4.32 5.20 0.27", "In -3.86 2.70 8.19 0.27", "In -3.86 2.70 3.87 0.27"]}}, "notes_on_the_results": {"doubts": ["In r²SCAN this cell has little or no gap, so its energy and structure may depend on the few k-points along the line, and a hybrid's gap or moments there can be false.", "The lowest form here is split into two 30° partials, side by side. "]}, "run_times": ["r²SCAN relaxations of a clean dipole's atoms and cell, in the DFT code, 2 runs (288 atoms): 45 to 48 s each on one H200.", "r²SCAN single point of a clean dipole, with a search for lower electronic states, in the DFT code (288 atoms): 27 s on one H200.", "HSE06 single point of a clean dipole, with a search for lower electronic states, in the DFT code (288 atoms): 51 s on one H100.", "LAK single point of a clean dipole, with a search for lower electronic states, in the DFT code (288 atoms): 35 s on one H100.", "a search for other forms of the cores, with the learned potential PET-MAD, 2 runs (288 atoms): 456 to 591 s each on 16 vCPUs (AMD EPYC).", "r²SCAN single point of the perfect supercell, with a search for lower electronic states, in the DFT code (288 atoms): 27 s on one H200.", "HSE06 single point of the perfect supercell, with a search for lower electronic states, in the DFT code (288 atoms): 36 s on one H200.", "LAK single point of the perfect supercell, with a search for lower electronic states, in the DFT code (288 atoms): 32 s on one H100.", "r²SCAN relaxations of a clean dipole's atoms and cell, in the DFT code, 2 runs (288 atoms): 1,254 to 1,642 s each on 60 vCPUs (Intel Xeon)."]}